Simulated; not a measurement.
{"formula": "Cs2Be2S3", "space_group": "C2/c", "property": "effective masses", "method": {"name": "r²SCAN+rVV10 without spin–orbit coupling or phonons, as the bare bands' conductivity masses, averaged over each edge's carriers at 300 K", "program": "The DFT code and BoltzTraP2 26.3.1", "known_error": "In our tests against HSE06 with spin–orbit coupling, r²SCAN's mean masses were 8% off for the electrons of 12 semiconductors and 13% off for the holes of nine, which were mostly too light."}, "notes": ["A carrier's mass is the harmonic mean over directions.", "The distance to the next band is the least at one k-point, among the states within 0.1 eV of the edge.", "Coordinates of k are in the reciprocal axes of the conventional cell.", "The remaining notes are on the crystal's structure and ground state.", "The gap in r²SCAN+rVV10 is typically 20 to 30% too narrow, by our tests."], "values": {"electron_mass_mₑ": 1.2, "electron_masses_by_direction_mₑ": {"at 16° from the normal to the bc plane": 1.0, "along b": 1.2, "at 16° from c": 1.4}, "electron_density_of_states_mass_mₑ": 1.8, "effective_density_of_conduction_states_at_300_K_per_cm3": 6.1e+19, "conduction_bottom_at": "near k = (0.08, 1, −0.28)", "distance_to_the_next_conduction_band_eV": 0.19, "hole_mass_mₑ": 2.6, "hole_masses_by_direction_mₑ": {"normal to the bc plane": 1.8, "along c": 2.1, "along b": 7.2}, "hole_density_of_states_mass_mₑ": 2.8, "effective_density_of_valence_states_at_300_K_per_cm3": 1.2e+20, "valence_top_at": "zone-boundary point k = (0, 1, 0)", "distance_to_the_next_valence_band_eV": 0.03}, "structure": {"cell": {"a": 9.294, "b": 12.795, "c": 6.933, "beta": 103.48}, "sites": [["Cs", "8f", 0.2452, 0.0979, 0.0729], ["Be", "8f", 0.1534, 0.3009, 0.4049], ["S", "4e", 0, 0.3968, 0.25], ["S", "8f", 0.1286, 0.1678, 0.5485]], "relaxed_in": "r²SCAN+rVV10", "starting_structure": "a guess, made by putting other elements into another crystal's structure, and relaxing or resizing it with learned potentials"}, "ground_state": {"method": "r²SCAN+rVV10", "program": "dft", "energy_above_hull_meV_per_atom": 23, "magnetic_order": "none"}, "run_times": {"this_property": ["r²SCAN+rVV10 single point with band energies, 6 runs (14 atoms, 24 k-points): from 5 s (bands at 46 k-points) to 14 s (bands at 320 k-points) on 16 vCPUs (AMD EPYC), summing to 56 s.", "r²SCAN+rVV10 single point with band energies (14 atoms, 24 k-points, bands at 1 k-point): 5 s on 4 vCPUs (AMD EPYC).", "BoltzTraP2, band interpolation and Boltzmann transport (14 atoms, 6 bands, 555 irreducible k-points): 20 s on 4 vCPUs (Intel Xeon).", "Together these used 17 vCPU-minutes."]}}